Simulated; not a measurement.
{"property": "segregation of a dopant, solute or vacancy to a planar fault", "host": "Ta", "host_structure": "bcc", "fault": "top of the slip by 1/2[1 -1 1] on (1 1 0)", "guest": "S on a site of Ta", "series": ["Guests on sites of Ta at the top of the slip by 1/2[1 -1 1] on (1 1 0) in bcc Ta"], "definition": "A segregation energy is that of the cell with the guest at a site, less that with it at the reference, 10.6 Å from the fault's middle. A negative one means that the fault binds the guest. The crystal has slipped by 0.50 of the vector, where its energy is highest, so a negative one lowers the barrier to slip.", "method": "r²SCAN, with plane waves and PAW, in a fixed periodic cell of 108 sites, in which the faults lie 21 Å apart and the guest 9.3 Å from its images. The learned potential PET-MAD, which knows no charge, relaxed 15 starts, with the guest or its neighbours pushed off each site. r²SCAN relaxed every atom, from each ideal site and from a form off it, keeping each start's symmetry, with each atomic plane's centre held sideways. The plane waves faded out smoothly about a cutoff of 330 eV, with Gaussian smearing of 0.2 eV, and energies are taken to zero width. It was relaxed on 4×3×1 k-points, and its energy is on 7×6×2 (generalised). The DFT code's search for lower electronic states ran on each final structure, on the coarser mesh, and included magnetic ones. PBEsol and RPBE repeated the main sites as single points on r²SCAN's structures, at 300 and 300 eV. The structures were scaled by 0.993 for PBEsol and 1.010 for RPBE, which brings the pure host to that functional's own volume. There is no spin–orbit coupling, and no vibration or temperature. Neighbours are listed out to 3.49 Å, or to 1.22 times the nearest one's distance if that is more.", "known_errors": "These segregation energies haven't been checked against measurements. Wider or longer cells, or denser k-meshes, moved the energies of ten substitutional solutes in nonmagnetic elemental metals by 0.005 eV (5%) on average, and at most by 0.02. Larger cells weren't tried in compounds. A search with three times the starts and no symmetry changed one of 13 cases drawn at random, none of them an interstitial, by over 0.01 eV. That was Ni in TiN, by 0.06, which can leave its site in several directions. A metal's expansion is an estimate, corrected by the finer mesh's stress and a guessed stiffness, and can differ by 0.05 Å from its relaxed structure's.", "doubts": ["Some of these results are doubtful; see the notes after them."], "segregation_energy_on_the_site_nearest_the_fault's_middle_eV": {"r2SCAN": -0.801, "PBEsol": -0.717, "RPBE": -0.662}, "agreement": "The methods agree on the sign. They span 0.139, or 19% of their mean size.", "sites": [{"height_ang": -1.24, "segregation_energy_eV": {"r2SCAN": -0.801, "PBEsol": -0.717, "RPBE": -0.662}, "r2SCAN": {"without_the_guest": {"neighbours_ang": "6 Ta at 2.863, 2 Ta at 2.870, 2 Ta at 3.305, 2 Ta at 3.312", "bader_charge_e": -0.02}, "neighbours_ang": "2 Ta at 2.521, 1 Ta at 2.598, 1 Ta at 2.618, 1 Ta at 2.856, 1 Ta at 2.895, 1 Ta at 2.945, 1 Ta at 2.986, 1 Ta at 3.273, 1 Ta at 3.288", "move_off_the_site_ang": 0.55, "bader_charge_e": -1.38, "segregation_on_the_coarser_mesh_eV": -0.773}}, {"height_ang": -3.59, "segregation_energy_eV": {"r2SCAN": 0.038, "PBEsol": 0.06, "RPBE": 0.005}, "r2SCAN": {"without_the_guest": {"neighbours_ang": "2 Ta at 2.848, 4 Ta at 2.862, 2 Ta at 2.870, 2 Ta at 3.292, 2 Ta at 3.305, 2 Ta at 3.312", "bader_charge_e": 0.02}, "neighbours_ang": "1 Ta at 2.490, 1 Ta at 2.500, 1 Ta at 2.553, 1 Ta at 2.565, 1 Ta at 2.644, 1 Ta at 3.280, 2 Ta at 3.290, 1 Ta at 3.366, 1 Ta at 3.376, 1 Ta at 3.418, 1 Ta at 3.452", "move_off_the_site_ang": 0.74, "bader_charge_e": -1.32, "segregation_on_the_coarser_mesh_eV": 0.014}}, {"height_ang": -5.91, "segregation_energy_eV": {"r2SCAN": 0.091}, "r2SCAN": {"without_the_guest": {"neighbours_ang": "2 Ta at 2.848, 4 Ta at 2.862, 2 Ta at 2.867, 2 Ta at 3.292, 4 Ta at 3.307", "bader_charge_e": 0.01}, "neighbours_ang": "1 Ta at 2.489, 1 Ta at 2.522, 1 Ta at 2.605, 1 Ta at 2.626, 1 Ta at 2.705, 1 Ta at 3.129, 1 Ta at 3.199, 1 Ta at 3.206, 1 Ta at 3.295, 1 Ta at 3.333, 1 Ta at 3.387", "move_off_the_site_ang": 0.68, "bader_charge_e": -1.31, "segregation_on_the_coarser_mesh_eV": 0.084}}, {"height_ang": -8.25, "segregation_energy_eV": {"r2SCAN": 0.014}, "r2SCAN": {"without_the_guest": {"neighbours_ang": "6 Ta at 2.862, 2 Ta at 2.867, 6 Ta at 3.306", "bader_charge_e": 0.0}, "neighbours_ang": "1 Ta at 2.495, 1 Ta at 2.534, 1 Ta at 2.667, 1 Ta at 2.702, 1 Ta at 2.784, 1 Ta at 3.004, 1 Ta at 3.078, 1 Ta at 3.109, 1 Ta at 3.271, 1 Ta at 3.328, 1 Ta at 3.372", "move_off_the_site_ang": 0.61, "bader_charge_e": -1.3, "segregation_on_the_coarser_mesh_eV": 0.007}}, {"height_ang": -10.59, "role": "the reference", "stands_at_eV": 0.0, "r2SCAN": {"without_the_guest": {"neighbours_ang": "8 Ta at 2.862, 6 Ta at 3.305", "bader_charge_e": 0.0}, "neighbours_ang": "1 Ta at 2.507, 1 Ta at 2.516, 1 Ta at 2.652, 1 Ta at 2.658, 1 Ta at 2.750, 1 Ta at 3.081, 1 Ta at 3.104, 1 Ta at 3.152, 1 Ta at 3.297, 1 Ta at 3.313, 1 Ta at 3.418, 1 Ta at 3.451", "move_off_the_site_ang": 0.63, "bader_charge_e": -1.3}}], "change_in_the_fault's_energy_for_each_percent_of_those_sites_mJ_per_m2": {"about": "It's an estimate for dilute guests spread at random, with no segregation. One part sums the energies on the 6 atomic planes of Ta nearest the fault, and is uncertain by about 1.7, from the reference alone. The other is from the fault's own stress, as each per cent changes the lattice by −0.04%, taken as alike along all axes.", "r2SCAN": -28.3, "its_parts": {"from_the_sites": -27.8, "from_the_lattice": -0.5}}, "relaxation_volume_at_the_reference_from_the_cell's_pressure_r2SCAN_ang3": -2.2, "clean_fault_r2SCAN": {"energy_mJ_per_m2": 765, "expansion_along_the_normal_ang": 0.14, "volume_for_each_site_ang3": 18.17}, "perfect_crystal_r2SCAN": {"space_group": "Im-3m (229)", "unstrained_cell_to_which_the_indices_refer": {"a_ang": 3.305, "b_ang": 3.305, "c_ang": 3.305, "alpha": 90.0, "beta": 90.0, "gamma": 90.0}, "bulk_modulus_at_fixed_shape_and_sites_GPa": 200}, "structures_r2SCAN": {"about": "The atoms are those nearest the guest, in Å from it, with z along the fault's normal.", "cell_ang": [[7.633, -5.397, 0.0], [1.908, 10.794, 0.0], [-1.431, 0.0, 21.175]], "at_a_height_of_-1.24_ang": ["S 0.000 0.000 0.000", "Ta -1.013 -1.357 -1.865", "Ta 0.982 1.392 -1.860", "Ta 0.827 -2.395 0.573", "Ta -0.859 2.406 0.574", "Ta 2.803 0.116 0.532", "Ta -2.846 -0.073 0.527", "Ta 1.898 -1.314 -1.829", "Ta -1.937 1.348 -1.830", "Ta 1.365 0.002 2.975", "Ta -1.405 0.038 2.972", "Ta -2.016 -2.836 0.564", "Ta 1.980 2.885 0.564", "Ta -0.528 -2.765 3.039", "Ta -0.017 0.017 -4.160", "Ta 0.493 2.798 3.040", "Ta -0.034 -4.000 -1.768", "Ta 0.000 4.030 -1.766", "Ta 3.810 1.377 -1.774", "Ta -3.845 -1.343 -1.776", "Ta 2.325 -2.697 2.994", "Ta -2.362 2.733 2.990", "Ta -3.835 2.717 0.567", "Ta 0.921 -2.675 -4.119", "Ta 2.842 0.033 -4.126", "Ta -0.953 2.708 -4.120", "Ta -2.877 0.000 -4.129", "Ta -4.251 0.031 3.012", "Ta 2.840 -4.004 -1.778", "Ta 3.338 2.683 3.064"], "at_the_reference": ["S 0.000 0.000 0.000", "Ta 1.189 1.234 -1.830", "Ta -0.778 -1.553 -1.821", "Ta -0.720 2.482 0.595", "Ta -2.583 -0.172 0.600", "Ta -1.710 1.194 -1.791", "Ta 3.012 -0.194 0.616", "Ta 1.171 -2.807 0.617", "Ta 2.116 -1.516 -1.778", "Ta 1.128 1.136 2.882", "Ta -0.711 -1.468 2.884", "Ta 2.171 2.577 0.574", "Ta -1.723 -2.934 0.576", "Ta -1.759 1.229 2.999", "Ta 2.163 -1.545 3.006", "Ta 0.204 -0.161 -4.126", "Ta 0.201 3.886 -1.746", "Ta -3.605 -1.506 -1.742", "Ta -3.596 2.525 0.608", "Ta 4.007 1.182 -1.736", "Ta 0.206 -4.199 -1.735", "Ta 0.191 3.863 2.900", "Ta -3.590 -1.490 2.901", "Ta -0.746 2.540 -4.104", "Ta -2.657 -0.165 -4.103", "Ta -2.675 3.877 -1.738", "Ta 3.989 1.169 2.901", "Ta 0.213 -4.177 2.900", "Ta 3.061 -0.157 -4.096", "Ta 1.152 -2.859 -4.094"]}, "notes_on_the_results": {"doubts": ["The guest lies 0.63 Å off its site at the reference, and not every direction was tried at each site. "]}, "run_times": ["r²SCAN relaxation of the perfect crystal, in the DFT code (1 atoms): 18 s on 8 vCPUs (AMD EPYC).", "r²SCAN single points of the perfect crystal, in the DFT code (9 atoms): 131 s on 8 vCPUs (AMD EPYC).", "r²SCAN relaxations and single points along a slip, in the DFT code (9 atoms): 742 s on 16 vCPUs (AMD EPYC).", "a search of a guest's sites and forms on the learned potential PET-MAD (108 atoms): 74 s on 16 vCPUs (AMD EPYC).", "r²SCAN runs of the wide cell without a guest, in the DFT code, 2 runs (108 atoms): 389 to 974 s each on 16 vCPUs (AMD EPYC).", "r²SCAN relaxation and single point of a guest at one site, in the DFT code, 4 runs (108 atoms): 84 to 138 s each on one H100.", "r²SCAN relaxation and single point of a guest at one site, in the DFT code, 5 runs (108 atoms): 2,431 to 4,583 s each on 32 vCPUs (AMD EPYC, AMD EPYC 9755, Intel Xeon).", "r²SCAN relaxation and single point of a guest at one site, in the DFT code (108 atoms): 2,856 s on 16 vCPUs (Intel Xeon 6975P-C).", "PBEsol search for the perfect crystal's volume, in the DFT code (1 atoms): 7 s on 8 vCPUs (AMD EPYC).", "PBEsol single points on r²SCAN's structures, in the DFT code, 3 runs (108 atoms): 1,416 to 1,716 s each on 16 vCPUs (AMD EPYC, Intel Xeon, Intel Xeon 6975P-C).", "RPBE search for the perfect crystal's volume, in the DFT code (1 atoms): 6 s on 8 vCPUs (AMD EPYC).", "RPBE single points on r²SCAN's structures, in the DFT code, 3 runs (108 atoms): 36 s each on one H100."]}